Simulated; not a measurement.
{"formula": "Zn4MnTe5", "space_group": "Cm", "property": "surface energy and band edges", "of": {"face": "(1 0 0)", "terminations": ["half a plane of Zn, with half a plane of Te at 0.08 Å and ZnTe at 1.28 Å beneath it as cut", "half a plane of Te, with half a plane of Zn at 0.08 Å and ZnTe at 1.31 Å beneath it as cut"]}, "method": {"name": "r²SCAN+rVV10 on a slab", "program": "dft"}, "notes": ["The cut isn't flat, but goes round some atoms.", "The cut breaks 7.6 Zn–Te (2.64 Å) and 1.1 Mn–Te (2.71 Å) bonds per nm², for the two new faces together.", "The slab's two sides differ, so its energy and stress are their means, and any pair of numbers is in the order of the terminations.", "The slab is bare and stoichiometric. A learned potential (PET-OMat) chose its cut.", "The values leave out spin–orbit coupling.", "The remaining notes are on the crystal's structure and ground state.", "Without a U, the gap in r²SCAN+rVV10 of a compound with moments on an open d shell can be several times too narrow.", "With spin–orbit coupling a gap in r²SCAN+rVV10 is usually too narrow, so it needn't be nearer the real one than the gap without.", "r²SCAN+rVV10 can choose the wrong magnetic order, or give one to a crystal that really has none."], "caution": "Some of these results are doubtful; see the notes after them.", "structure": {"cell": {"a": 14.362, "b": 4.313, "c": 10.618, "beta": 119.38}, "sites": [["Zn", "2a", 0, 0, 0], ["Zn", "2a", 0.1998, 0, 0.7959], ["Zn", "2a", 0.403, 0, 0.6063], ["Zn", "2a", 0.6041, 0, 0.4026], ["Mn", "2a", 0.802, 0, 0.2013], ["Te", "2a", 0.0065, 0, 0.2525], ["Te", "2a", 0.1969, 0, 0.0425], ["Te", "2a", 0.4003, 0, 0.8526], ["Te", "2a", 0.6002, 0, 0.6486], ["Te", "2a", 0.8039, 0, 0.458]], "relaxed_in": "r²SCAN+rVV10", "starting_structure": "a guess, made by putting other elements into another crystal's structure, and relaxing or resizing it with learned potentials", "slab": {"atoms": 60, "thickness_A": 18.8, "surface_cell": {"a": 8.63, "b": 11.46, "gamma": 112.1}}}, "values": {"mean_surface_energy_J_per_m2": null, "ionisation_energy_eV": null, "electron_affinity_eV": null}, "ground_state": {"method": "r²SCAN+rVV10", "program": "dft", "energy_above_hull_meV_per_atom": 11, "magnetic_order": "antiferromagnetic"}, "notes_on_the_results": {"notes": ["As cut, the slab has an electric field inside, from a polar cut or from charge that passes between its sides, and it wasn't relaxed. Another termination of this face needn't have one. Such a field tilts a slab's levels, and makes its energy depend on its thickness. So its figures are unreliable, and none is given as a value.", "The remaining notes are on the crystal's structure and ground state.", "The ground state's band edges weren't searched for again with spin–orbit coupling, so its gap with that may be too wide."], "on_the_method": {"known_error": "None applies, since it gives no value."}}, "run_times": {"this_property": ["The learned potential PET-OMat, first guess at the structure, which DFT may not use (20 atoms): 7 s on 4 vCPUs (AMD EPYC).", "The learned potential PET-OMat, screening and relaxations of candidate slabs, 8 runs: from 8 s (at most 96 atoms) to 4.2 min (at most 96 atoms, 12 faces) on 16 vCPUs, summing to 11 min.", "r²SCAN+rVV10 relaxation in a fixed cell, 3 runs (100 atoms, 2 k-points, spin-polarised, cell with vacuum, 4 steps): 1.7 to 6.5 min each on 16 vCPUs, summing to 9.9 min.", "r²SCAN+rVV10 relaxation in a fixed cell, 3 runs (160 atoms, 2 k-points, spin-polarised, cell with vacuum): from 3.9 min to 6.5 min (both of those: 4 steps) on 32 vCPUs (Intel Xeon), summing to 15 min.", "r²SCAN+rVV10 single point, 28 runs (spin-polarised): from 13 s (20 atoms, 24 k-points) to 17 min (60 atoms, 35 k-points, cell with vacuum) on 16 vCPUs, summing to 2.3 h.", "r²SCAN+rVV10 single point with band energies, 2 runs (spin-polarised): 21 s (20 atoms, 18 k-points, bands at 1 k-point) and 41 min (160 atoms, 2 k-points, bands at 10 k-points, cell with vacuum) on 16 vCPUs (Intel Xeon).", "r²SCAN+rVV10 single point with band energies, 2 runs (160 atoms, spin-polarised, cell with vacuum): 30 min (3 k-points, bands at 11 k-points) and 46 min (4 k-points, bands at 14 k-points) on 32 vCPUs (Intel Xeon).", "HSE06 single point with band energies (20 atoms, 18 k-points, bands at 1 k-point, spin-polarised): 86 s on 32 vCPUs (Intel Xeon).", "HSE06 single point, 3 runs (100 atoms, spin-polarised, cell with vacuum): from 10 min (1 k-point) to 16 min (2 k-points) on 16 vCPUs, summing to 39 min.", "Together these used 114 vCPU-hours.", "These runs were for 8 cuts of its faces together."]}}